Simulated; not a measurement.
{"series": "Single impacts of H on a free monolayer of h-BN, along the normal, aimed at point 1 of an evenly scattered sequence", "what_changes": "the impact's energy", "about": "These values are gathered from the members' own records, and the series may have further members that aren't given here. A pair of members is compared in the methods that have both. The methods disagree on it if two put it in opposite orders, each by more than any stated margin, and it's otherwise too close to tell if one is within that margin. Signs are counted likewise. A percentage is null where the mean size is within the margin. Agreement between methods doesn't show that they're right.", "quantities": [{"quantity": "the share of its energy that the projectile takes away, in %", "methods_and_checks": ["Each value is from one trajectory of a neutral atom into a slab at rest, by Born–Oppenheimer dynamics in VASP in the functional that is named. It hasn't been checked against measurements. The periodic cells are small, which can change what leaves and the damage. Such cells were tested against much larger ones with Ar, on a learned potential. Where either cell lost an atom off its top, both lost as many in about 70%. The counts of broken bonds differed by 28% of their mean. Bonds are judged by distance."], "members": [{"member": "5 eV", "note": "In r²SCAN: The H is reflected, and keeps 3.38 eV (67.6% of its energy). Nothing else leaves within 81 fs. No bond is left broken or new.", "r²SCAN": 67.6}, {"member": "25 eV", "note": "In r²SCAN: The H goes right through the slab, and keeps 20.85 eV (83.4% of its energy). Nothing else leaves within 87 fs. No bond is left broken or new.", "r²SCAN": 83.4}]}, {"quantity": "the greatest kinetic energy of any of the slab's atoms, in eV", "methods_and_checks": ["Each value is from one trajectory of a neutral atom into a slab at rest, by Born–Oppenheimer dynamics in VASP in the functional that is named. It hasn't been checked against measurements."], "members": [{"member": "5 eV", "r²SCAN": 0.5}, {"member": "25 eV", "r²SCAN": 1.85}]}, {"quantity": "the potential energy at the step with the greatest force on the projectile, in eV", "methods_and_checks": ["Single points in VASP on structures from one r²SCAN trajectory for each member, counted from the slab at rest and the projectile far away. All the methods share those structures, and what an impact leaves is partly chance, so their agreement doesn't make a jump between members a trend. No such energy has been checked against a measurement."], "members": [{"member": "5 eV", "r²SCAN": 4.53, "r²SCAN+rVV10": 4.51, "PBEsol": 4.23, "RPBE": 4.62}, {"member": "25 eV", "r²SCAN": 10.5, "r²SCAN+rVV10": 10.48, "PBEsol": 10.21, "RPBE": 10.6, "HSE06": 10.62}], "agreement": {"margin": 0.2, "all methods": {"on_each_member's_sign": {"agree": 2, "disagree": 0}, "on_each_pair's_order": {"agree": 1, "disagree": 0}}, "r²SCAN+rVV10 against r²SCAN": {"on_each_member's_sign": {"agree": 2, "disagree": 0}, "on_each_pair's_order": {"agree": 1, "disagree": 0}, "mean_difference": -0.02, "mean_absolute_difference_as_percent_of_the_mean_size": 0.3, "mean_absolute_difference_in_changes_between_members_as_percent_of_their_mean_size": 0.0}, "PBEsol against r²SCAN": {"on_each_member's_sign": {"agree": 2, "disagree": 0}, "on_each_pair's_order": {"agree": 1, "disagree": 0}, "mean_difference": -0.295, "mean_absolute_difference_as_percent_of_the_mean_size": 3.9, "mean_absolute_difference_in_changes_between_members_as_percent_of_their_mean_size": 0.2}, "RPBE against r²SCAN": {"on_each_member's_sign": {"agree": 2, "disagree": 0}, "on_each_pair's_order": {"agree": 1, "disagree": 0}, "mean_difference": 0.095, "mean_absolute_difference_as_percent_of_the_mean_size": 1.3, "mean_absolute_difference_in_changes_between_members_as_percent_of_their_mean_size": 0.2}}}]}